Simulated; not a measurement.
{"series": "Reactions of AlH(CH3)2 in the gas: exchange at Al–H", "what_changes": "the other molecule", "about": "These values are gathered from the members' own records, and the series may have further members that aren't given here. A pair of members is compared in the methods that have both. The methods disagree on it if two put it in opposite orders, each by more than any stated margin, and it's otherwise too close to tell if one is within that margin. Signs are counted likewise. A percentage is null where the mean size is within the margin. Agreement between methods doesn't show that they're right.", "quantities": [{"quantity": "the reaction's enthalpy at 298 K, in kJ/mol", "methods_and_checks": ["Single points in def2-TZVPD in PySCF, on ωB97X-D3(BJ) structures (or in a few cases ωB97X-V's) that the learned potential OrbMol-v2 proposed, with harmonic thermal terms. Each is one reaction of free molecules in the gas, which was listed by rule, and the pair may react faster in another way. Against measurements on small molecules, ωB97M-V missed three of our five marks. Its reaction enthalpies are off by 7 kJ/mol on average (8%) in 27 cases with no transition metal, which passed, and by 20 (24%) in 14 with one, which missed. Its 16 rates of abstraction are off threefold on average, which passed. Its 12 other rates are off twentyfold, and their changes between like cases by 106%, which missed. The worst are its only two of transition metals: Ti(NMe2)4 with NH3 is ten million times too slow, for no known reason, and Fe(CO)4 with H2, which changes spin, 20,000 times too fast. Its 20 activation energies are off by 7 kJ/mol (42%), which missed. In that order CCSD(T), which lacks that Ti case, is off by 6%, 16%, elevenfold, eightfold and 21%. Four more cases have no calculated rate. Nearly all the rates are of silanes and germanes, and none is of Mo, W, Ru, Rh or Ir, nor of an exchange between centres, a silylation, an addition to an oxo or a transfer of O."], "members": [{"member": "AlH(CH3)2 + (CH3)2NNH2 → Al(CH3N(CH3)NH)(CH3)2 + H2", "ωB97M-V": -94.8, "PW6B95-D3(BJ)": -96.3, "PBE0-D3(BJ)": -89.3, "r²SCAN-D4": -102.8}, {"member": "AlH(CH3)2 + (CH3)3CNH2 → Al((CH3)3CNH)(CH3)2 + H2", "ωB97M-V": -84.8, "PW6B95-D3(BJ)": -85.8, "PBE0-D3(BJ)": -80.4, "r²SCAN-D4": -90.6}, {"member": "AlH(CH3)2 + Al(C2H5)3 → Al(C2H5)(CH3)2 + AlH(C2H5)2", "ωB97M-V": 0.2, "PW6B95-D3(BJ)": 0.1, "PBE0-D3(BJ)": 0.1, "r²SCAN-D4": 0.2}, {"member": "AlH(CH3)2 + Al(N(CH3)2)3 → Al(N(CH3)2)(CH3)2 + AlH(N(CH3)2)2", "note": "Its own record has doubts.", "ωB97M-V": -20.0, "PW6B95-D3(BJ)": -19.6, "PBE0-D3(BJ)": -21.0, "r²SCAN-D4": -21.5}, {"member": "AlH(CH3)2 + AlI3 → Al(CH3)2I + AlHI2", "ωB97M-V": -22.4, "PW6B95-D3(BJ)": -19.6, "PBE0-D3(BJ)": -21.3, "r²SCAN-D4": -22.5}, {"member": "AlH(CH3)2 + CH3C(O)OH → Al(CH3C(O)O)(CH3)2 + H2", "note": "Its own record has doubts.", "ωB97M-V": -208.2, "PW6B95-D3(BJ)": -210.2, "PBE0-D3(BJ)": -201.6, "r²SCAN-D4": -217.0}, {"member": "AlH(CH3)2 + CH3CH(CH3)OH → Al(CH3CH(CH3)O)(CH3)2 + H2", "note": "Its own record has doubts.", "ωB97M-V": -133.2, "PW6B95-D3(BJ)": -133.4, "PBE0-D3(BJ)": -126.7, "r²SCAN-D4": -140.2}, {"member": "AlH(CH3)2 + CH3CH2OH → Al(CH3CH2O)(CH3)2 + H2", "note": "Its own record has doubts.", "ωB97M-V": -132.7, "PW6B95-D3(BJ)": -133.0, "PBE0-D3(BJ)": -126.3, "r²SCAN-D4": -140.0}, {"member": "AlH(CH3)2 + CH3OH → Al(CH3O)(CH3)2 + H2", "note": "Its own record has doubts.", "ωB97M-V": -132.1, "PW6B95-D3(BJ)": -132.5, "PBE0-D3(BJ)": -125.6, "r²SCAN-D4": -139.4}, {"member": "AlH(CH3)2 + CH3SH → Al(CH3S)(CH3)2 + H2", "note": "Its own record has doubts.", "ωB97M-V": -97.9, "PW6B95-D3(BJ)": -101.8, "PBE0-D3(BJ)": -101.3, "r²SCAN-D4": -107.5}, {"member": "AlH(CH3)2 + H2O2 → Al(CH3)2(OOH) + H2", "note": "Its own record has doubts.", "ωB97M-V": -143.3, "PW6B95-D3(BJ)": -145.5, "PBE0-D3(BJ)": -134.7, "r²SCAN-D4": -154.3}, {"member": "AlH(CH3)2 + HBr → Al(CH3)2Br + H2", "ωB97M-V": -158.8, "PW6B95-D3(BJ)": -161.4, "PBE0-D3(BJ)": -159.5, "r²SCAN-D4": -166.2}, {"member": "AlH(CH3)2 + HCOOH → Al(HCOO)(CH3)2 + H2", "note": "Its own record has doubts.", "ωB97M-V": -200.1, "PW6B95-D3(BJ)": -201.9, "PBE0-D3(BJ)": -193.3, "r²SCAN-D4": -208.7}, {"member": "AlH(CH3)2 + HCl → Al(CH3)2Cl + H2", "ωB97M-V": -160.2, "PW6B95-D3(BJ)": -162.4, "PBE0-D3(BJ)": -159.1, "r²SCAN-D4": -168.1}, {"member": "AlH(CH3)2 + HI → Al(CH3)2I + H2", "note": "Its own record has doubts.", "ωB97M-V": -145.6, "PW6B95-D3(BJ)": -149.7, "PBE0-D3(BJ)": -149.8, "r²SCAN-D4": -153.7}, {"member": "AlH(CH3)2 + HN(CH3)2 → Al(N(CH3)2)(CH3)2 + H2", "ωB97M-V": -86.6, "PW6B95-D3(BJ)": -87.0, "PBE0-D3(BJ)": -82.9, "r²SCAN-D4": -93.3}, {"member": "AlH(CH3)2 + N2H4 → Al(NH2NH)(CH3)2 + H2", "ωB97M-V": -88.6, "PW6B95-D3(BJ)": -90.4, "PBE0-D3(BJ)": -84.0, "r²SCAN-D4": -98.7}, {"member": "AlH(CH3)2 + PH3 → Al(CH3)2(PH2) + H2", "ωB97M-V": -33.1, "PW6B95-D3(BJ)": -38.6, "PBE0-D3(BJ)": -42.5, "r²SCAN-D4": -44.4}, {"member": "AlH(CH3)2 + Si(CH3)3(N(CH3)2) → Al(N(CH3)2)(CH3)2 + SiH(CH3)3", "note": "Its own record has doubts.", "ωB97M-V": -38.0, "PW6B95-D3(BJ)": -42.4, "PBE0-D3(BJ)": -40.4, "r²SCAN-D4": -44.2}, {"member": "AlH(CH3)2 + Si2Cl6 → Al(SiCl3)(CH3)2 + SiHCl3", "note": "Its own record has doubts.", "ωB97M-V": -16.8, "PW6B95-D3(BJ)": -18.6, "PBE0-D3(BJ)": -17.7, "r²SCAN-D4": -16.3}, {"member": "AlH(CH3)2 + Si2H6 → Al(SiH3)(CH3)2 + SiH4", "ωB97M-V": -1.2, "PW6B95-D3(BJ)": -3.3, "PBE0-D3(BJ)": -3.5, "r²SCAN-D4": -2.5}, {"member": "AlH(CH3)2 + SiH2Cl2 → Al(CH3)2Cl + SiH3Cl", "note": "Its own record has doubts.", "ωB97M-V": -77.9, "PW6B95-D3(BJ)": -78.7, "PBE0-D3(BJ)": -78.2, "r²SCAN-D4": -80.4}, {"member": "AlH(CH3)2 + SiH2Cl2 → Al(SiHCl2)(CH3)2 + H2", "ωB97M-V": 11.7, "PW6B95-D3(BJ)": 1.6, "PBE0-D3(BJ)": -3.6, "r²SCAN-D4": 0.7}, {"member": "AlH(CH3)2 + SiH2I2 → Al(CH3)2I + SiH3I", "note": "Its own record has doubts.", "ωB97M-V": -84.1, "PW6B95-D3(BJ)": -82.5, "PBE0-D3(BJ)": -82.9, "r²SCAN-D4": -85.4}, {"member": "AlH(CH3)2 + SiH4 → Al(SiH3)(CH3)2 + H2", "ωB97M-V": 17.1, "PW6B95-D3(BJ)": 7.5, "PBE0-D3(BJ)": 1.2, "r²SCAN-D4": 4.0}, {"member": "AlH(CH3)2 + SiHCl3 → Al(SiCl3)(CH3)2 + H2", "ωB97M-V": 2.5, "PW6B95-D3(BJ)": -7.8, "PBE0-D3(BJ)": -12.5, "r²SCAN-D4": -7.9}, {"member": "AlH(CH3)2 + Zn(C2H5)2 → Al(C2H5)(CH3)2 + ZnH(C2H5)", "ωB97M-V": -21.4, "PW6B95-D3(BJ)": -18.4, "PBE0-D3(BJ)": -19.3, "r²SCAN-D4": -19.7}], "agreement": {"margin": 4.0, "all methods": {"on_each_member's_sign": {"agree": 22, "disagree": 0, "too_close_to_tell": 5}, "on_each_pair's_order": {"agree": 323, "disagree": 0, "too_close_to_tell": 28}}, "PW6B95-D3(BJ) against ωB97M-V": {"on_each_member's_sign": {"agree": 23, "disagree": 0, "too_close_to_tell": 4}, "on_each_pair's_order": {"agree": 328, "disagree": 0, "too_close_to_tell": 23}, "mean_difference": -2.27, "mean_absolute_difference_as_percent_of_the_mean_size": 3.5, "mean_absolute_difference_in_changes_between_members_as_percent_of_their_mean_size": 4.7}, "PBE0-D3(BJ) against ωB97M-V": {"on_each_member's_sign": {"agree": 22, "disagree": 0, "too_close_to_tell": 5}, "on_each_pair's_order": {"agree": 325, "disagree": 0, "too_close_to_tell": 26}, "mean_difference": -0.215, "mean_absolute_difference_as_percent_of_the_mean_size": 6.1, "mean_absolute_difference_in_changes_between_members_as_percent_of_their_mean_size": 9.6}, "r²SCAN-D4 against ωB97M-V": {"on_each_member's_sign": {"agree": 22, "disagree": 0, "too_close_to_tell": 5}, "on_each_pair's_order": {"agree": 327, "disagree": 0, "too_close_to_tell": 24}, "mean_difference": -6.3, "mean_absolute_difference_as_percent_of_the_mean_size": 7.9, "mean_absolute_difference_in_changes_between_members_as_percent_of_their_mean_size": 6.2}}}, {"quantity": "the enthalpy of the fastest path's highest saddle over the free reactants at 298 K, in kJ/mol", "methods_and_checks": ["Single points in def2-TZVPD in PySCF, on ωB97X-D3(BJ) structures (or in a few cases ωB97X-V's) that the learned potential OrbMol-v2 proposed, with harmonic thermal terms. Each is one reaction of free molecules in the gas, which was listed by rule, and the pair may react faster in another way. Against measurements on small molecules, ωB97M-V missed three of our five marks. Its reaction enthalpies are off by 7 kJ/mol on average (8%) in 27 cases with no transition metal, which passed, and by 20 (24%) in 14 with one, which missed. Its 16 rates of abstraction are off threefold on average, which passed. Its 12 other rates are off twentyfold, and their changes between like cases by 106%, which missed. The worst are its only two of transition metals: Ti(NMe2)4 with NH3 is ten million times too slow, for no known reason, and Fe(CO)4 with H2, which changes spin, 20,000 times too fast. Its 20 activation energies are off by 7 kJ/mol (42%), which missed. In that order CCSD(T), which lacks that Ti case, is off by 6%, 16%, elevenfold, eightfold and 21%. Four more cases have no calculated rate. Nearly all the rates are of silanes and germanes, and none is of Mo, W, Ru, Rh or Ir, nor of an exchange between centres, a silylation, an addition to an oxo or a transfer of O."], "members": [{"member": "AlH(CH3)2 + (CH3)2NNH2 → Al(CH3N(CH3)NH)(CH3)2 + H2", "ωB97M-V": -2.4, "PW6B95-D3(BJ)": -4.5, "PBE0-D3(BJ)": -14.8, "r²SCAN-D4": -25.4}, {"member": "AlH(CH3)2 + (CH3)3CNH2 → Al((CH3)3CNH)(CH3)2 + H2", "ωB97M-V": 1.0, "PW6B95-D3(BJ)": -2.2, "PBE0-D3(BJ)": -12.2, "r²SCAN-D4": -21.1}, {"member": "AlH(CH3)2 + CH3C(O)OH → Al(CH3C(O)O)(CH3)2 + H2", "note": "Its own record has doubts.", "ωB97M-V": -112.8, "PW6B95-D3(BJ)": -115.5, "PBE0-D3(BJ)": -123.6, "r²SCAN-D4": -136.2}, {"member": "AlH(CH3)2 + CH3CH(CH3)OH → Al(CH3CH(CH3)O)(CH3)2 + H2", "note": "Its own record has doubts.", "ωB97M-V": -37.3, "PW6B95-D3(BJ)": -38.1, "PBE0-D3(BJ)": -45.2, "r²SCAN-D4": -57.7}, {"member": "AlH(CH3)2 + CH3CH2OH → Al(CH3CH2O)(CH3)2 + H2", "note": "Its own record has doubts.", "ωB97M-V": -36.2, "PW6B95-D3(BJ)": -37.1, "PBE0-D3(BJ)": -44.3, "r²SCAN-D4": -56.9}, {"member": "AlH(CH3)2 + CH3OH → Al(CH3O)(CH3)2 + H2", "note": "Its own record has doubts.", "ωB97M-V": -34.4, "PW6B95-D3(BJ)": -34.7, "PBE0-D3(BJ)": -42.2, "r²SCAN-D4": -55.4}, {"member": "AlH(CH3)2 + CH3SH → Al(CH3S)(CH3)2 + H2", "note": "Its own record has doubts.", "ωB97M-V": -4.1, "PW6B95-D3(BJ)": -14.4, "PBE0-D3(BJ)": -26.9, "r²SCAN-D4": -34.3}, {"member": "AlH(CH3)2 + H2O2 → Al(CH3)2(OOH) + H2", "note": "Its own record has doubts.", "ωB97M-V": -22.8, "PW6B95-D3(BJ)": -23.4, "PBE0-D3(BJ)": -30.4, "r²SCAN-D4": -45.4}, {"member": "AlH(CH3)2 + HCOOH → Al(HCOO)(CH3)2 + H2", "note": "Its own record has doubts.", "ωB97M-V": -106.6, "PW6B95-D3(BJ)": -109.3, "PBE0-D3(BJ)": -117.3, "r²SCAN-D4": -129.4}, {"member": "AlH(CH3)2 + HI → Al(CH3)2I + H2", "note": "Its own record has doubts.", "ωB97M-V": -10.5, "PW6B95-D3(BJ)": -18.8, "PBE0-D3(BJ)": -25.7, "r²SCAN-D4": -27.4}, {"member": "AlH(CH3)2 + HN(CH3)2 → Al(N(CH3)2)(CH3)2 + H2", "ωB97M-V": -4.3, "PW6B95-D3(BJ)": -6.6, "PBE0-D3(BJ)": -17.4, "r²SCAN-D4": -27.5}, {"member": "AlH(CH3)2 + N2H4 → Al(NH2NH)(CH3)2 + H2", "ωB97M-V": 1.8, "PW6B95-D3(BJ)": -0.5, "PBE0-D3(BJ)": -11.0, "r²SCAN-D4": -22.6}, {"member": "AlH(CH3)2 + PH3 → Al(CH3)2(PH2) + H2", "ωB97M-V": 67.6, "PW6B95-D3(BJ)": 52.9, "PBE0-D3(BJ)": 37.8, "r²SCAN-D4": 31.5}, {"member": "AlH(CH3)2 + Si(CH3)3(N(CH3)2) → Al(N(CH3)2)(CH3)2 + SiH(CH3)3", "note": "Its own record has doubts.", "ωB97M-V": -11.8, "PW6B95-D3(BJ)": -20.6, "PBE0-D3(BJ)": -19.4, "r²SCAN-D4": -20.9}, {"member": "AlH(CH3)2 + Si2Cl6 → Al(SiCl3)(CH3)2 + SiHCl3", "note": "Its own record has doubts.", "ωB97M-V": 55.5, "PW6B95-D3(BJ)": 39.5, "PBE0-D3(BJ)": 41.6, "r²SCAN-D4": 49.0}, {"member": "AlH(CH3)2 + Si2H6 → Al(SiH3)(CH3)2 + SiH4", "ωB97M-V": 65.9, "PW6B95-D3(BJ)": 49.8, "PBE0-D3(BJ)": 43.5, "r²SCAN-D4": 45.0}, {"member": "AlH(CH3)2 + SiH2Cl2 → Al(CH3)2Cl + SiH3Cl", "note": "Its own record has doubts.", "ωB97M-V": -6.7, "PW6B95-D3(BJ)": -16.9, "PBE0-D3(BJ)": -19.7, "r²SCAN-D4": -19.5}, {"member": "AlH(CH3)2 + SiH2Cl2 → Al(SiHCl2)(CH3)2 + H2", "ωB97M-V": 104.9, "PW6B95-D3(BJ)": 89.5, "PBE0-D3(BJ)": 73.7, "r²SCAN-D4": 72.6}, {"member": "AlH(CH3)2 + SiH2I2 → Al(CH3)2I + SiH3I", "note": "Its own record has doubts.", "ωB97M-V": -0.9, "PW6B95-D3(BJ)": -15.6, "PBE0-D3(BJ)": -18.3, "r²SCAN-D4": -15.3}, {"member": "AlH(CH3)2 + SiH4 → Al(SiH3)(CH3)2 + H2", "ωB97M-V": 108.2, "PW6B95-D3(BJ)": 93.0, "PBE0-D3(BJ)": 76.7, "r²SCAN-D4": 74.2}, {"member": "AlH(CH3)2 + SiHCl3 → Al(SiCl3)(CH3)2 + H2", "ωB97M-V": 97.6, "PW6B95-D3(BJ)": 82.3, "PBE0-D3(BJ)": 67.6, "r²SCAN-D4": 67.1}], "agreement": {"margin": 4.0, "all methods": {"on_each_member's_sign": {"agree": 17, "disagree": 0, "too_close_to_tell": 4}, "on_each_pair's_order": {"agree": 171, "disagree": 11, "too_close_to_tell": 28}}, "PW6B95-D3(BJ) against ωB97M-V": {"on_each_member's_sign": {"agree": 17, "disagree": 0, "too_close_to_tell": 4}, "on_each_pair's_order": {"agree": 186, "disagree": 0, "too_close_to_tell": 24}, "mean_difference": -7.76, "mean_absolute_difference_as_percent_of_the_mean_size": 18.2, "mean_absolute_difference_in_changes_between_members_as_percent_of_their_mean_size": 10.7}, "PBE0-D3(BJ) against ωB97M-V": {"on_each_member's_sign": {"agree": 17, "disagree": 0, "too_close_to_tell": 4}, "on_each_pair's_order": {"agree": 181, "disagree": 1, "too_close_to_tell": 28}, "mean_difference": -16.2, "mean_absolute_difference_as_percent_of_the_mean_size": 38.0, "mean_absolute_difference_in_changes_between_members_as_percent_of_their_mean_size": 13.8}, "r²SCAN-D4 against ωB97M-V": {"on_each_member's_sign": {"agree": 17, "disagree": 0, "too_close_to_tell": 4}, "on_each_pair's_order": {"agree": 176, "disagree": 6, "too_close_to_tell": 28}, "mean_difference": -22.3, "mean_absolute_difference_as_percent_of_the_mean_size": 52.3, "mean_absolute_difference_in_changes_between_members_as_percent_of_their_mean_size": 13.0}}}]}